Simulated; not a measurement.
{"material": "R-3m RbHoO₂(10-14) on P2/c Lu₂WO₆(001)", "family": "junctions of semiconductors and insulators", "design": {"substrate": "Lu2WO6", "film": "RbHoO2", "fit": 1}, "method": "One abrupt interface between two stoichiometric slabs in vacuum, at 0 K, with the film strained to the substrate. Indices are on the axes of each space group's standard setting. Each crystal was relaxed beforehand in r²SCAN+rVV10 in VASP. The learned potential PET-MAD ranked its faces and endings, and with D3 chose the arrangement, and but for magnetic metals and some other magnets set the film's thinning and inner displacements and each slab's far face, which DFT holds as they are. r²SCAN+rVV10 in our DFT code (PAW, 480 eV, dipole correction) relaxed up to 6 Å on each side of the interface, and the same atoms of each slab alone, for up to three pairs of endings. The values are those of the pair with the highest work of separation less the cost of its two cuts, which is the potential's less what the bare slabs gain in DFT. Band edges are those of the unstrained bulk crystals in HSE06, plus any spin–orbit shift from r²SCAN in VASP, lined up by the atoms' potentials in each slab's middle, and followed to the interface along any field there.", "check_against_measurements": {"summary": "The valence offsets were compared with published measurements on 103 pairs, whatever face was measured, and the conduction offsets on 40, many of them derived from measured gaps. They were 0.91 and 0.93 eV off (root mean square). Half of the valence offsets were within 0.38 eV, but 19 missed by over 1 eV, and the worst by 3.9 eV. Sorted afterwards, those with a face that is said to be made neutral by a partly filled plane, or with a warning of a field, did no better than predicting no change, and those with a gap of over 6 eV were about 1.2 eV off. The work and the dipole are unchecked. About a fifth of the library was added after this comparison: most of its magnets, ordered alloys and semimetals, every crystal of over 24 atoms, and those with Pr, Nd or a noble gas.", "properties": {"valence offset": {"bar": "missed, with a mean error in a change of 0.92 eV, against a bar of 0.35 and 1.76 for predicting no change", "least_change_taken_as_resolved": "0.95 eV"}, "conduction offset": {"bar": "missed, with a mean error in a change of 0.70 eV, against a bar of 0.35 and 1.42 for predicting no change", "least_change_taken_as_resolved": "0.95 eV"}}}, "known_limit": "Where our DFT code holds a lanthanide's 4f shell in the core, it uses pslibrary's PAW files with an added f projector. That projector was set by agreement with VASP, so a repeat in VASP isn't wholly independent.", "warnings": ["The 4f electrons of Ho and Lu are held in the core, as for a trivalent atom, by pslibrary's PAW files with an added f projector that was set by agreement with VASP.", "Only those faces of Lu₂WO₆ that have small cells were tried, so it may have one of lower energy.", "Nothing tests how far the two crystals would react in time, or whether this interface could be grown. Other faces, endings or oxygen contents can give very different values."], "substrate": {"formula": "Lu2WO6", "space_group": "P2/c", "lattice_lengths_A": [7.454, 5.209, 11.105], "face": "(001)", "cells_in_the_ending": 1, "outer_planes_before_relaxing": "LuO₂, WO₂ at 0.6 Å, Lu₂O₂ at 2.0 Å, O₂ at 2.4 Å", "on_the_relaxed_bare_face": "each element's outermost atom lies at a depth of 0.0 Å for O, 0.3 Å for Lu and 0.7 Å for W", "hse06_gap_eV": 4.74, "r2scan_rvv10_gap_without_spin_orbit_coupling_eV": 3.73, "spin_orbit_coupling_included": true, "bare_ionisation_energy_eV": 7.8, "bare_electron_affinity_eV": 3.06}, "film": {"formula": "RbHoO2", "space_group": "R-3m", "lattice_lengths_A": [3.446, 3.446, 19.424], "face": "(10-14)", "cells_in_the_ending": 1, "outer_planes_before_relaxing": "RbHoO, O at 0.5 Å, RbHoO at 2.7 Å", "on_the_relaxed_bare_face": "each element's outermost atom lies at a depth of 0.0 Å for Rb, 0.3 Å for O and 0.5 Å for Ho", "note": "The lattice lengths are the unstrained crystal's, and the bare levels the strained film's.", "hse06_gap_eV": 5.06, "r2scan_rvv10_gap_without_spin_orbit_coupling_eV": 4.07, "spin_orbit_coupling_included": true, "bare_ionisation_energy_eV": 4.61, "bare_electron_affinity_eV": -0.45}, "fit": "3 cells of RbHoO₂(10-14) on 2 of Lu₂WO₆(001), with [20-2-1] along [100], in 77.7 Å² and 240 atoms; the film is strained by +0.8% and −1.9% in the plane and +0.8% along its normal", "values": {"valence_offset_eV": -0.01, "conduction_offset_eV": 0.31, "work_of_separation_J_per_m2": 1.69, "shortest_distance_across_A": 1.92, "interface_dipole_eV": -3.2, "alignment": "between types I and II, as the two valence edges are nearly level"}, "standard_errors": {"work_of_separation_J_per_m2": 0.11, "valence_offset_eV": 0.43, "conduction_offset_eV": 0.43, "interface_dipole_eV": 0.29, "shortest_distance_across_A": 0.1}, "definitions": {"valence_offset_eV": "The film's valence edge less the substrate's.", "conduction_offset_eV": "The film's conduction edge less the substrate's.", "work_of_separation_J_per_m2": "The energy to part the interface into two relaxed slabs, with the film still strained.", "shortest_distance_across_A": "The shortest distance between an atom of the substrate and one of the film.", "interface_dipole_eV": "How far joining raises the film's levels against the substrate's, from where a common vacuum level puts them.", "standard_errors": "Rough allowances for tied endings, a field in a slab, charge in r²SCAN's bands or a semimetal's gap on the k-mesh. They aren't statistical, and leave out the method's own error."}, "search": ["the learned potential PET-MAD, with D3's dispersion, relaxed 32 placings of 2 pairs of endings, and has a work of separation of 1.63 J/m² for this one", "Lu₂WO₆ ends, before relaxing and in one cell of its face, in LuO₂, WO₂ at 0.6 Å, Lu₂O₂ at 2.0 Å, O₂ at 2.4 Å", "RbHoO₂ ends, before relaxing and in one cell of its face, in RbHoO, O at 0.5 Å, RbHoO at 2.7 Å", "the potential has no spin, and was given Y in place of Ho"], "other_endings": ["in the same DFT with Lu₂WO₆ ending in O, LuO at 1.3 Å, WO₂ at 1.7 Å, Lu₂O₂ at 3.1 Å (the cut goes through a plane of LuO₂, and leaves it partly filled, with O), which ranks 0.14 J/m² behind: valence offset +0.85 eV, conduction offset +1.17 eV, dipole −2.63 eV and work of separation 1.48 J/m², with a bare ionisation energy of 8.09 eV for Lu₂WO₆ and O–Lu nearest across (its joined cell's furthest atom, of O, moved 1.23 Å; less sure, for a rearranged joined cell)", "another pair of endings ties with the first, in this ranking or in the potential's alone, so its values could have come first"], "bonding": "shortest distance across 1.92 Å (O–W, the film's atom first); contacts within 1.17 times their covalent radii and 0.7 Å of both atoms' shortest: O–W 2.6 per nm² at 1.92–1.97 Å, Ho–O 5.2 per nm² at 2.10–2.58 Å, O–Lu 2.6 per nm² at 2.37–2.79 Å, Rb–O 7.7 per nm² at 2.46–3.14 Å", "structure": {"cell_A": [[0.0, 7.454, 0.0], [-10.417, 0.0, 0.0], [0.0, 0.0, 56.0]], "symbols": "O O Lu O W O O O Lu Lu O O W O O Lu O O O O Lu O W O O O Lu Lu O O W O O Lu O O O O Lu O W O O O Lu Lu O O W O O Lu O O O O Lu O W O O O Lu Lu O O W O O Lu O O O O Lu O W O O O Lu Lu O O W O O Lu O O O O Lu O W O O O Lu Lu O O W O O Lu O O O O Lu O W O O O Lu Lu O O W O O Lu O O O O Lu O W O O O Lu Lu O O W O O Lu O O O Rb Ho O O Rb Ho O O Rb Ho O O Rb Ho O O Rb Ho O O Rb Ho O O Rb Ho O O Rb Ho O O Rb Ho O O Rb Ho O O Rb Ho O O Rb Ho O O Rb Ho O O Rb Ho O O Rb Ho O O Rb Ho O O Rb Ho O O Rb Ho O O Rb Ho O O Rb Ho O O Rb Ho O O Rb Ho O O Rb Ho O O Rb Ho O", "substrate_atoms": 144, "positions_from_the_learned_potential_A": [[-1.51, 3.15, 7.75], [-0.17, 6.75, 7.65], [-3.35, 3.94, 7.88], [-2.87, 6.14, 7.91], [-3.96, 0.18, 8.28], [-4.04, 1.78, 7.51], [-4.93, 4.49, 9.41], [-2.47, 0.7, 9.52], [-1.01, 2.48, 9.63], [-1.29, 6.09, 9.54], [-2.5, 4.09, 9.95], [-4.99, 0.38, 9.87], [-3.96, 4.48, 11.19], [-4.46, 2.71, 11.16], [-2.81, 6.12, 11.25], [-3.53, 0.71, 11.54], [-0.18, 5.59, 11.58], [-1.83, 2.05, 11.86], [-3.39, 4.29, 12.95], [-5.04, 0.74, 13.14], [-1.64, 5.61, 13.24], [-2.41, 0.18, 13.51], [-1.28, 1.84, 13.61], [-0.73, 3.6, 13.61], [-0.19, 5.97, 14.82], [-2.7, 2.25, 14.86], [-4.25, 3.88, 15.08], [-3.97, 0.15, 15.08], [-2.7, 5.51, 15.29], [-0.19, 1.79, 15.34], [-1.28, 5.92, 16.55], [-0.73, 4.16, 16.55], [-2.41, 0.12, 16.65], [-1.64, 2.15, 16.92], [-5.04, 7.02, 17.02], [-3.39, 3.47, 17.2], [-1.82, 5.72, 18.32], [-0.17, 2.17, 18.5], [-3.57, 7.04, 18.61], [-2.8, 1.61, 18.87], [-3.93, 3.27, 18.97], [-4.48, 5.03, 18.97], [-5.02, 7.4, 20.18], [-2.5, 3.68, 20.23], [-0.96, 5.31, 20.44], [-1.24, 1.58, 20.44], [-2.5, 6.94, 20.66], [-5.02, 3.22, 20.7], [-3.93, 7.35, 21.91], [-4.48, 5.59, 21.91], [-2.8, 1.55, 22.01], [-3.57, 3.58, 22.28], [-0.17, 0.99, 22.38], [-1.82, 4.9, 22.57], [-3.4, 7.17, 23.68], [-5.04, 3.56, 23.94], [-1.66, 1.04, 23.99], [-2.46, 3.05, 24.28], [-1.3, 4.7, 24.32], [-0.77, 6.48, 24.29], [-0.21, 1.4, 25.63], [-2.68, 5.11, 25.6], [-4.2, 6.71, 26.09], [-3.99, 3.0, 25.95], [-2.68, 0.98, 26.16], [-0.15, 4.73, 25.94], [-1.24, 1.51, 27.36], [-0.6, 7.16, 27.45], [-2.41, 3.07, 27.47], [-1.45, 5.09, 27.61], [-5.23, 2.4, 27.93], [-3.2, 6.19, 27.96], [-6.72, 3.15, 7.75], [-5.38, 6.75, 7.65], [-8.56, 3.94, 7.88], [-8.08, 6.14, 7.91], [-9.17, 0.18, 8.28], [-9.25, 1.78, 7.51], [-10.14, 4.49, 9.41], [-7.68, 0.7, 9.52], [-6.22, 2.48, 9.63], [-6.5, 6.09, 9.54], [-7.71, 4.09, 9.95], [-10.2, 0.38, 9.87], [-9.17, 4.48, 11.19], [-9.67, 2.71, 11.16], [-8.02, 6.12, 11.25], [-8.74, 0.71, 11.54], [-5.39, 5.59, 11.58], [-7.04, 2.05, 11.86], [-8.59, 4.29, 12.95], [-10.25, 0.74, 13.14], [-6.85, 5.61, 13.24], [-7.62, 0.18, 13.51], [-6.49, 1.84, 13.61], [-5.94, 3.6, 13.61], [-5.39, 5.97, 14.82], [-7.91, 2.25, 14.86], [-9.46, 3.88, 15.08], [-9.17, 0.15, 15.08], [-7.91, 5.51, 15.29], [-5.39, 1.79, 15.34], [-6.49, 5.92, 16.55], [-5.94, 4.16, 16.55], [-7.62, 0.12, 16.65], [-6.85, 2.15, 16.92], [-10.25, 7.02, 17.02], [-8.59, 3.47, 17.2], [-7.03, 5.72, 18.32], [-5.37, 2.17, 18.5], [-8.78, 7.04, 18.61], [-8.01, 1.61, 18.87], [-9.14, 3.27, 18.97], [-9.69, 5.03, 18.97], [-10.23, 7.4, 20.18], [-7.71, 3.68, 20.23], [-6.17, 5.31, 20.44], [-6.45, 1.58, 20.44], [-7.71, 6.94, 20.66], [-10.23, 3.22, 20.7], [-9.14, 7.35, 21.91], [-9.69, 5.59, 21.91], [-8.01, 1.55, 22.01], [-8.78, 3.58, 22.28], [-5.37, 0.99, 22.38], [-7.03, 4.9, 22.57], [-8.57, 7.16, 23.67], [-10.31, 3.54, 23.85], [-6.81, 1.01, 24.02], [-7.59, 3.03, 24.25], [-6.43, 4.72, 24.3], [-5.87, 6.44, 24.37], [-5.46, 1.3, 25.75], [-7.89, 5.13, 25.51], [-9.52, 6.75, 25.78], [-9.16, 3.05, 25.79], [-7.95, 0.93, 26.1], [-5.4, 4.68, 26.16], [-6.65, 1.41, 27.43], [-5.96, 7.05, 27.72], [-7.64, 3.08, 27.47], [-7.05, 5.14, 27.52], [-10.34, 2.74, 27.65], [-8.95, 5.88, 27.76], [-6.13, 2.38, 48.17], [-4.39, 0.08, 48.49], [-4.4, 3.76, 47.89], [-6.13, 5.32, 47.76], [-4.4, 3.91, 45.71], [-6.13, 1.6, 45.49], [-6.13, 5.44, 45.48], [-4.4, 6.87, 45.17], [-6.13, 5.42, 43.14], [-4.4, 3.17, 42.87], [-4.4, 6.9, 42.87], [-6.13, 0.92, 42.6], [-4.4, 6.96, 40.58], [-6.13, 4.7, 40.31], [-6.13, 0.98, 40.31], [-4.4, 2.45, 40.04], [-6.13, 1.03, 38.02], [-4.4, 6.24, 37.74], [-4.4, 2.51, 37.75], [-6.13, 3.98, 37.47], [-4.4, 2.57, 35.45], [-6.13, 0.31, 35.18], [-6.13, 4.04, 35.18], [-4.4, 5.51, 34.91], [-6.16, 4.07, 32.91], [-4.35, 1.79, 32.77], [-4.38, 5.55, 32.66], [-6.22, 7.06, 32.41], [-4.52, 5.55, 30.48], [-3.0, 3.32, 29.98], [-2.84, 7.01, 29.95], [-4.39, 1.0, 30.3], [-9.61, 2.38, 48.17], [-7.86, 0.08, 48.49], [-7.87, 3.76, 47.89], [-9.61, 5.32, 47.76], [-7.87, 3.91, 45.71], [-9.6, 1.6, 45.49], [-9.6, 5.44, 45.48], [-7.87, 6.87, 45.17], [-9.6, 5.42, 43.14], [-7.87, 3.17, 42.87], [-7.87, 6.9, 42.87], [-9.6, 0.92, 42.6], [-7.87, 6.96, 40.58], [-9.6, 4.7, 40.31], [-9.6, 0.98, 40.31], [-7.87, 2.45, 40.04], [-9.6, 1.03, 38.02], [-7.87, 6.24, 37.74], [-7.87, 2.51, 37.75], [-9.6, 3.98, 37.47], [-7.87, 2.57, 35.45], [-9.6, 0.31, 35.18], [-9.6, 4.04, 35.18], [-7.87, 5.51, 34.91], [-9.6, 4.05, 32.84], [-7.92, 1.82, 32.65], [-7.88, 5.55, 32.55], [-9.62, 7.0, 31.98], [-7.74, 5.56, 30.2], [-6.1, 3.3, 30.26], [-6.02, 7.09, 30.15], [-7.58, 1.02, 29.11], [-2.66, 2.38, 48.17], [-0.92, 0.08, 48.49], [-0.92, 3.76, 47.89], [-2.66, 5.32, 47.76], [-0.92, 3.91, 45.71], [-2.66, 1.6, 45.49], [-2.66, 5.44, 45.48], [-0.92, 6.87, 45.17], [-2.66, 5.42, 43.14], [-0.92, 3.17, 42.87], [-0.92, 6.9, 42.87], [-2.66, 0.92, 42.6], [-0.92, 6.96, 40.58], [-2.66, 4.7, 40.31], [-2.66, 0.98, 40.31], [-0.92, 2.45, 40.04], [-2.66, 1.03, 38.02], [-0.92, 6.24, 37.74], [-0.92, 2.51, 37.75], [-2.66, 3.98, 37.47], [-0.92, 2.57, 35.45], [-2.66, 0.31, 35.18], [-2.66, 4.04, 35.18], [-0.92, 5.51, 34.91], [-2.64, 4.07, 32.88], [-0.96, 1.81, 32.36], [-0.91, 5.51, 32.5], [-2.57, 6.95, 32.3], [-0.92, 5.49, 29.92], [-9.38, 3.24, 29.87], [-9.55, 6.82, 29.56], [-1.32, 1.21, 29.26]], "relaxed_positions_A": [[-1.51, 3.15, 7.75], [-0.17, 6.75, 7.65], [-3.35, 3.94, 7.88], [-2.87, 6.14, 7.91], [-3.96, 0.18, 8.28], [-4.04, 1.78, 7.51], [-4.93, 4.49, 9.41], [-2.47, 0.7, 9.52], [-1.01, 2.48, 9.63], [-1.29, 6.09, 9.54], [-2.5, 4.09, 9.95], [-4.99, 0.38, 9.87], [-3.96, 4.48, 11.19], [-4.46, 2.71, 11.16], [-2.81, 6.12, 11.25], [-3.53, 0.71, 11.54], [-0.18, 5.59, 11.58], [-1.83, 2.05, 11.86], [-3.39, 4.29, 12.95], [-5.04, 0.74, 13.14], [-1.64, 5.61, 13.24], [-2.41, 0.18, 13.51], [-1.28, 1.84, 13.61], [-0.73, 3.6, 13.61], [-0.19, 5.97, 14.82], [-2.7, 2.25, 14.86], [-4.25, 3.88, 15.08], [-3.97, 0.15, 15.08], [-2.7, 5.51, 15.29], [-0.19, 1.79, 15.34], [-1.28, 5.92, 16.55], [-0.73, 4.16, 16.55], [-2.41, 0.12, 16.65], [-1.64, 2.15, 16.92], [-5.04, 7.02, 17.02], [-3.39, 3.47, 17.2], [-1.82, 5.72, 18.32], [-0.17, 2.17, 18.5], [-3.57, 7.04, 18.61], [-2.8, 1.61, 18.87], [-3.93, 3.27, 18.97], [-4.48, 5.03, 18.97], [-5.02, 7.4, 20.18], [-2.5, 3.68, 20.23], [-0.96, 5.31, 20.44], [-1.24, 1.58, 20.44], [-2.5, 6.94, 20.66], [-5.02, 3.22, 20.7], [-3.93, 7.35, 21.91], [-4.48, 5.59, 21.91], [-2.8, 1.55, 22.01], [-3.57, 3.58, 22.28], [-0.17, 0.99, 22.38], [-1.82, 4.9, 22.57], [-3.4, 7.17, 23.68], [-5.02, 3.57, 23.92], [-1.67, 1.02, 23.98], [-2.45, 3.04, 24.26], [-1.3, 4.7, 24.32], [-0.78, 6.48, 24.31], [-0.21, 1.39, 25.57], [-2.69, 5.11, 25.58], [-4.2, 6.71, 26.06], [-3.98, 3.0, 25.92], [-2.7, 0.97, 26.11], [-0.16, 4.71, 25.94], [-1.23, 1.5, 27.31], [-0.6, 7.14, 27.39], [-2.36, 3.08, 27.41], [-1.47, 5.12, 27.57], [-5.19, 2.38, 27.87], [-3.21, 6.21, 27.91], [-6.72, 3.15, 7.75], [-5.38, 6.75, 7.65], [-8.56, 3.94, 7.88], [-8.08, 6.14, 7.91], [-9.17, 0.18, 8.28], [-9.25, 1.78, 7.51], [-10.14, 4.49, 9.41], [-7.68, 0.7, 9.52], [-6.22, 2.48, 9.63], [-6.5, 6.09, 9.54], [-7.71, 4.09, 9.95], [-10.2, 0.38, 9.87], [-9.17, 4.48, 11.19], [-9.67, 2.71, 11.16], [-8.02, 6.12, 11.25], [-8.74, 0.71, 11.54], [-5.39, 5.59, 11.58], [-7.04, 2.05, 11.86], [-8.59, 4.29, 12.95], [-10.25, 0.74, 13.14], [-6.85, 5.61, 13.24], [-7.62, 0.18, 13.51], [-6.49, 1.84, 13.61], [-5.94, 3.6, 13.61], [-5.39, 5.97, 14.82], [-7.91, 2.25, 14.86], [-9.46, 3.88, 15.08], [-9.17, 0.15, 15.08], [-7.91, 5.51, 15.29], [-5.39, 1.79, 15.34], [-6.49, 5.92, 16.55], [-5.94, 4.16, 16.55], [-7.62, 0.12, 16.65], [-6.85, 2.15, 16.92], [-10.25, 7.02, 17.02], [-8.59, 3.47, 17.2], [-7.03, 5.72, 18.32], [-5.37, 2.17, 18.5], [-8.78, 7.04, 18.61], [-8.01, 1.61, 18.87], [-9.14, 3.27, 18.97], [-9.69, 5.03, 18.97], [-10.23, 7.4, 20.18], [-7.71, 3.68, 20.23], [-6.17, 5.31, 20.44], [-6.45, 1.58, 20.44], [-7.71, 6.94, 20.66], [-10.23, 3.22, 20.7], [-9.14, 7.35, 21.91], [-9.69, 5.59, 21.91], [-8.01, 1.55, 22.01], [-8.78, 3.58, 22.28], [-5.37, 0.99, 22.38], [-7.03, 4.9, 22.57], [-8.57, 7.16, 23.68], [-10.28, 3.56, 23.84], [-6.82, 1.0, 24.0], [-7.59, 3.02, 24.24], [-6.43, 4.71, 24.3], [-5.89, 6.45, 24.38], [-5.47, 1.31, 25.7], [-7.91, 5.12, 25.5], [-9.52, 6.74, 25.76], [-9.16, 3.04, 25.76], [-7.96, 0.92, 26.05], [-5.41, 4.67, 26.14], [-6.63, 1.41, 27.37], [-5.96, 7.04, 27.66], [-7.61, 3.08, 27.41], [-7.06, 5.14, 27.48], [-10.29, 2.67, 27.62], [-8.94, 5.88, 27.73], [-6.14, 2.39, 48.03], [-4.4, 0.09, 48.36], [-4.41, 3.77, 47.75], [-6.14, 5.33, 47.63], [-4.41, 3.92, 45.58], [-6.14, 1.61, 45.35], [-6.14, 5.45, 45.34], [-4.41, 6.88, 45.03], [-6.14, 5.43, 43.01], [-4.4, 3.18, 42.73], [-4.4, 6.91, 42.73], [-6.14, 0.93, 42.46], [-4.4, 6.97, 40.44], [-6.14, 4.71, 40.17], [-6.14, 0.98, 40.17], [-4.4, 2.46, 39.9], [-6.14, 1.04, 37.88], [-4.4, 6.24, 37.61], [-4.4, 2.52, 37.61], [-6.14, 3.99, 37.34], [-4.4, 2.58, 35.32], [-6.14, 0.32, 35.05], [-6.14, 4.05, 35.05], [-4.4, 5.52, 34.78], [-6.16, 4.08, 32.8], [-4.36, 1.8, 32.66], [-4.39, 5.56, 32.55], [-6.22, 7.05, 32.32], [-4.53, 5.55, 30.38], [-3.02, 3.32, 29.89], [-2.86, 7.01, 29.89], [-4.4, 0.99, 30.22], [-9.62, 2.39, 48.03], [-7.87, 0.09, 48.36], [-7.88, 3.77, 47.75], [-9.62, 5.33, 47.63], [-7.88, 3.92, 45.58], [-9.61, 1.61, 45.35], [-9.61, 5.45, 45.34], [-7.88, 6.88, 45.03], [-9.61, 5.43, 43.01], [-7.88, 3.18, 42.73], [-7.88, 6.91, 42.73], [-9.61, 0.93, 42.46], [-7.88, 6.97, 40.44], [-9.61, 4.71, 40.17], [-9.61, 0.98, 40.17], [-7.88, 2.46, 39.9], [-9.61, 1.04, 37.88], [-7.88, 6.24, 37.61], [-7.88, 2.52, 37.61], [-9.61, 3.99, 37.34], [-7.88, 2.58, 35.32], [-9.61, 0.32, 35.05], [-9.61, 4.05, 35.05], [-7.88, 5.52, 34.78], [-9.61, 4.07, 32.75], [-7.92, 1.83, 32.55], [-7.89, 5.56, 32.46], [-9.63, 6.99, 31.92], [-7.75, 5.58, 30.15], [-6.11, 3.31, 30.17], [-6.03, 7.09, 30.09], [-7.56, 1.02, 29.06], [-2.67, 2.39, 48.03], [-0.92, 0.09, 48.36], [-0.93, 3.77, 47.75], [-2.67, 5.33, 47.63], [-0.93, 3.92, 45.58], [-2.67, 1.61, 45.35], [-2.67, 5.45, 45.34], [-0.93, 6.88, 45.03], [-2.67, 5.43, 43.01], [-0.93, 3.18, 42.73], [-0.93, 6.91, 42.73], [-2.67, 0.93, 42.46], [-0.93, 6.97, 40.44], [-2.67, 4.71, 40.17], [-2.67, 0.98, 40.17], [-0.93, 2.46, 39.9], [-2.67, 1.04, 37.88], [-0.93, 6.24, 37.61], [-0.93, 2.52, 37.61], [-2.67, 3.99, 37.34], [-0.93, 2.58, 35.32], [-2.67, 0.32, 35.05], [-2.67, 4.05, 35.05], [-0.93, 5.52, 34.78], [-2.65, 4.08, 32.77], [-0.97, 1.82, 32.26], [-0.92, 5.52, 32.41], [-2.59, 6.94, 32.21], [-0.93, 5.5, 29.85], [-9.37, 3.28, 29.82], [-9.56, 6.82, 29.5], [-1.35, 1.19, 29.21]], "largest_force_eV_per_A": 0.061}, "run_times": ["structure search with the learned potential PET-MAD and D3 (240 atoms): 820 s on 16 vCPUs (AMD EPYC).", "r²SCAN+rVV10 potentials and edges of a bulk crystal in our DFT code (36 atoms): 31 s on 16 vCPUs (AMD EPYC).", "HSE06 band edges of a bulk crystal in our DFT code (36 atoms): 98 s on 60 vCPUs (AMD EPYC).", "r²SCAN+rVV10 potentials and edges of a bulk crystal in our DFT code (4 atoms): 5 s on 16 vCPUs (AMD EPYC).", "HSE06 band edges of a bulk crystal in our DFT code (4 atoms): 18 s on 16 vCPUs (AMD EPYC).", "r²SCAN+rVV10 relaxation of a slab in our DFT code, 5 runs (144 to 240 atoms): 622 to 4,361 s each on 16 vCPUs (AMD EPYC, Intel Xeon).", "r²SCAN+rVV10 single point of a slab in our DFT code, 4 runs (144 to 240 atoms): 307 to 2,799 s each on 16 vCPUs (AMD EPYC, Intel Xeon).", "r²SCAN+rVV10 relaxation of a slab in our DFT code (96 atoms): 127 s on 16 vCPUs (Intel Xeon).", "r²SCAN+rVV10 single point of a slab in our DFT code (96 atoms): 63 s on 16 vCPUs (Intel Xeon)."]}